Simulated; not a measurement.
{"series": "Pairs of O on a site of N with a defect on a site of N in zinc-blende BN, at the charge 0", "what_changes": "the partner", "about": "These values are gathered from the members' own records, and the series may have further members that aren't given here. A pair of members is compared in the methods that have both. The methods disagree on it if two put it in opposite orders, each by more than any stated margin, and it's otherwise too close to tell if one is within that margin. Signs are counted likewise. A percentage is null where the mean size is within the margin. Agreement between methods doesn't show that they're right.", "quantities": [{"quantity": "the relaxation volume, in Å³", "methods_and_checks": ["Plane-wave PAW DFT, from supercells' stresses, with each method on its own lattice. Against measurements, and as a share of their mean size, HSE06 missed the volumes of 12 dopants in Si, Ge, GaAs and diamond by 20% on average, the pressure shifts of 16 levels in Si, Ge, GaAs and InP by 19%, and the traceless dipoles of 6 defects in Si and diamond by 26%, with every clear sign right. Most of those levels' shifts are largely the band's own. No other host was checked, and so no oxide or nitride."], "members": [{"member": "C on a site of N", "HSE06": 2.2, "DD-r²SCAN": 2.2, "r²SCAN": 2.3}, {"member": "O on a site of N", "HSE06": 4.0, "DD-r²SCAN": 4.0, "r²SCAN": 4.2}, {"member": "S on a site of N", "HSE06": 12.9, "DD-r²SCAN": 13.0, "r²SCAN": 13.2}, {"member": "a vacancy of N", "HSE06": -1.0, "DD-r²SCAN": -0.9, "r²SCAN": -0.8}], "agreement": {"margin": 0.7, "all methods": {"on_each_member's_sign": {"agree": 4, "disagree": 0}, "on_each_pair's_order": {"agree": 6, "disagree": 0}}, "DD-r²SCAN against HSE06": {"on_each_member's_sign": {"agree": 4, "disagree": 0}, "on_each_pair's_order": {"agree": 6, "disagree": 0}, "mean_difference": 0.05, "mean_absolute_difference_as_percent_of_the_mean_size": 1.0, "mean_absolute_difference_in_changes_between_members_as_percent_of_their_mean_size": 0.9}, "r²SCAN against HSE06": {"on_each_member's_sign": {"agree": 4, "disagree": 0}, "on_each_pair's_order": {"agree": 6, "disagree": 0}, "mean_difference": 0.2, "mean_absolute_difference_as_percent_of_the_mean_size": 4.0, "mean_absolute_difference_in_changes_between_members_as_percent_of_their_mean_size": 1.4}}}]}